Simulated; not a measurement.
{"reaction": "WH2Cp2 + PH3 → WH2(PH2)Cp + CpH", "what": "Protolysis in the gas: the PH2 of PH3 takes the place of Cp on W, and that leaves with its H.", "abbreviations": {"CpH": "cyclopentadiene, C5H6", "Cp": "cyclopentadienyl, C5H5"}, "about": "One reaction of two uncharged molecules in the gas. The first is a precursor for atomic layer or chemical vapour deposition, a fragment of one or the product of its earlier exchanges, and the other a co-reactant, etchant, by-product or radical that it may meet. Such reactions run where doses overlap, and are only analogues of those on a surface. The reaction was listed by rule, so the same pair may react faster in another way, and its molecules may never have been made. Each is taken as a monomer, though some, such as BH3 and many of Al's, dimerise. Formulas show which atoms are joined, and no multiple bonds.", "method": {"program": "PySCF 2.15.1, in Gaussian basis sets with density fitting. Elements beyond Kr have scalar-relativistic core potentials, and lighter ones no relativity.", "search": "The learned potential OrbMol-v2 searched each molecule's shapes, conformers and spins. It sought the path from random guesses with the bonds half made, and by drawing the free molecules together, and followed each saddle down on both sides. Isomers of one complex are taken to interconvert freely.", "structures": "The lowest few forms of each molecule and the lowest path's saddles were relaxed in ωB97X-D3(BJ), in def2-TZVP with def2-SVP on C and H. So were that path's intermediates, and the reactants' complex and the deepest one where the potential binds them by over 34 kJ/mol, in one whole spin. That functional also gave the harmonic vibrations (by finite differences), the dipoles, the Mayer bond orders and the Hirshfeld charges, whose free atoms are spherical, spin-restricted Hartree–Fock ones.", "energies": "Single points on those structures in def2-TZVPD, with no counterpoise correction. ωB97M-V is the main method, and each molecule has the spin that is lowest in it. Open shells are unrestricted, and so is a singlet saddle, pair's complex or molecule with a partly filled d shell, where ωB97X-D3(BJ) finds that lower. Those states were tested for stability only in that functional, from which the others start. The d⁰ molecules of Cr, Ru and Os were tested too, unless a doubt says otherwise, but are taken as open shells only where all four functionals prefer that by 8 kJ/mol or more, since exact exchange favours it. Other singlet molecules are restricted and untested. r²SCAN has no exact exchange, and usually puts barriers too low. Spin–orbit coupling is left out, but for the levels of free O, OH and halogen atoms, which are from separate first-order PBE0 runs in our DFT code.", "thermal_terms": "Ideal gases at 1 bar, of rigid rotors with unscaled harmonic vibrations, each in one conformer. The entropy of modes under about 100 cm⁻¹ is damped by Grimme's formula. All the methods share these terms.", "rates": "Transition-state theory from the free reactants over each saddle, with Eckart's tunnelling. That is in series with their meeting, as hard spheres 5 Å across, and with the products' parting, by detailed balance with such a meeting (or for a single product, with its falling apart at kT/h). They're forward rates, in the limit of high pressure, with any complex in a steady state. An error of 10 kJ/mol changes one eightfold at 300 °C. The shared entropies' error can be tenfold too, and isn't in the spread."}, "known_errors": ["Against measurements on small molecules, ωB97M-V missed three of our five marks. Its reaction enthalpies are off by 7 kJ/mol on average (8%) in 27 cases with no transition metal, which passed, and by 20 (24%) in 14 with one, which missed. Its 16 rates of abstraction are off threefold on average, which passed. Its 12 other rates are off twentyfold, and their changes between like cases by 106%, which missed. The worst are its only two of transition metals: Ti(NMe2)4 with NH3 is ten million times too slow, for no known reason, and Fe(CO)4 with H2, which changes spin, 20,000 times too fast. Its 20 activation energies are off by 7 kJ/mol (42%), which missed. In that order CCSD(T), which lacks that Ti case, is off by 6%, 16%, elevenfold, eightfold and 21%. Four more cases have no calculated rate. Nearly all the rates are of silanes and germanes, and none is of Mo, W, Ru, Rh or Ir, nor of an exchange between centres, a silylation, an addition to an oxo or a transfer of O.", "In 47 random cases with a rate, most of them small, a separate search from other random starts gave one over ten times higher in 1 (2%), by 300,000 times, and over ten times lower in 2.", "DFT refines only the potential's lowest saddle for a stage, unless that fails. "], "molecules": {"WH2Cp2": {"spin": "singlet", "reacting_bonds": ["W–C 2.22 Å, order 0.55; summed over that group's 5 donor atoms, 2.46"], "charges_e": ["W +0.17"], "dipole_D": 1.55, "symmetry_number": 2}, "PH3": {"spin": "singlet", "reacting_bonds": ["H–P 1.42 Å, order 0.98"], "dipole_D": 0.72, "symmetry_number": 3}, "WH2(PH2)Cp": {"spin": "singlet", "other_spins_over_it_kJ_mol": {"triplet": {"ωB97M-V": 20.5, "PW6B95-D3(BJ)": 31.6, "PBE0-D3(BJ)": 17.1, "r²SCAN-D4": 8.3}}, "reacting_bonds": ["W–P 2.32 Å, order 1.20"], "charges_e": ["W +0.14"], "dipole_D": 2.43, "symmetry_number": 1}, "CpH": {"spin": "singlet", "reacting_bonds": ["H–C 1.11 Å, order 0.92"], "dipole_D": 0.49, "symmetry_number": 2}}, "reaction_enthalpy_at_298_K_kJ_mol": {"ωB97M-V": 236.9, "PW6B95-D3(BJ)": 241.6, "PBE0-D3(BJ)": 237.2, "r²SCAN-D4": 231.6, "range": "10.0 kJ/mol, 4% of their mean size", "signs": "agree"}, "of_which_zero_point_kJ_mol": -2.8, "reaction_entropy_at_298_K_J_mol_K": 49.9, "ωB97M-V_reaction_free_energy_at_1_bar_kJ_mol": {"100 °C": 218.2, "200 °C": 213.0, "300 °C": 207.9, "400 °C": 202.6}, "paths": [{"whole_spin": "singlet", "tries": 248, "path": "The lowest found. A lower one may exist.", "stages": [{"saddle_between": "the reactants' complex and an intermediate that of the reacting bonds has only the old W–C and the new W–P, by descents in DFT", "imaginary_mode_cm-1": "332i", "enthalpy_over_the_free_reactants_at_298_K_kJ_mol": {"ωB97M-V": 182.0, "PW6B95-D3(BJ)": 169.1, "PBE0-D3(BJ)": 155.6, "r²SCAN-D4": 148.6, "range": "33.4 kJ/mol, 20% of their mean size", "signs": "agree"}, "of_which_zero_point_kJ_mol": 1.9, "entropy_at_298_K_J_mol_K": -145.4, "parting": ["W–C 2.22 Å, order 0.54; summed over that group's 5 donor atoms, 1.66", "H–P 1.82 Å, order 0.31"], "forming": ["W–P 2.50 Å, order 0.87", "H–C 2.19 Å, order 0.06"], "other_bonds_between_the_two": ["W–H 1.75 Å, order 0.54"], "charge_on_the_first_reactants_atoms_e": 0.1, "structure_Å": "W 0.00 0.00 0.00; C -0.15 -1.63 -1.50; H -0.84 -2.38 -1.12; C -0.44 -0.47 -2.31; H -1.45 -0.19 -2.63; C 0.73 -0.21 -3.13; H 0.80 0.57 -3.89; C 1.76 -1.01 -2.70; H 2.80 -0.97 -3.03; C 1.27 -1.79 -1.59; H 1.84 -2.55 -1.05; C -1.57 -0.56 1.67; H -1.49 -1.46 2.29; C -0.99 0.71 1.98; H -0.41 0.95 2.87; C -1.35 1.63 0.95; H -1.08 2.68 0.89; C -2.11 0.91 -0.01; H -2.51 1.32 -0.93; C -2.26 -0.45 0.44; H -2.80 -1.24 -0.07; H 1.20 0.39 1.13; H 0.56 -1.26 0.97; P 1.26 1.99 -0.83; H 1.57 0.20 -0.75; H 2.29 2.26 0.10; H 2.15 1.69 -1.89"}, {"saddle_between": "an intermediate that of the reacting bonds has only the old W–C and the new W–P and the products' complex, by descents on the potential, whose saddle is like this one", "imaginary_mode_cm-1": "657i", "enthalpy_over_the_free_reactants_at_298_K_kJ_mol": {"ωB97M-V": 188.9, "PW6B95-D3(BJ)": 187.0, "PBE0-D3(BJ)": 170.3, "r²SCAN-D4": 166.9, "range": "22.0 kJ/mol, 12% of their mean size", "signs": "agree"}, "of_which_zero_point_kJ_mol": 2.3, "entropy_at_298_K_J_mol_K": -149.7, "parting": ["W–C 2.20 Å, order 0.63; summed over that group's 5 donor atoms, 1.78", "H–P 2.40 Å, order 0.07"], "forming": ["W–P 2.52 Å, order 1.02", "H–C 1.69 Å, order 0.26"], "other_bonds_between_the_two": ["W–H 1.76 Å, order 0.64"], "charge_on_the_first_reactants_atoms_e": 0.21, "structure_Å": "W 0.00 0.00 0.00; C -0.40 -1.59 -1.65; H 0.39 -2.34 -1.71; C -1.41 -1.58 -0.60; H -1.61 -2.32 0.16; C -2.35 -0.60 -1.08; H -3.23 -0.28 -0.51; C -2.21 -0.47 -2.53; H -2.84 0.16 -3.17; C -1.01 -1.03 -2.85; H -0.52 -0.98 -3.82; C -1.01 1.52 1.41; H -1.89 2.07 1.08; C 0.33 1.95 1.26; H 0.67 2.88 0.81; C 1.17 0.93 1.80; H 2.26 0.95 1.83; C 0.34 -0.12 2.30; H 0.68 -1.02 2.81; C -1.01 0.24 2.05; H -1.89 -0.35 2.31; H 0.61 -1.50 0.53; H 1.66 -0.19 -0.34; P 0.77 1.53 -1.85; H -0.15 2.62 -1.76; H -1.30 0.71 -0.96; H 1.81 2.24 -1.20"}], "lowest_complexes_found": [{"what": "the products' complex", "enthalpy_over_the_free_reactants_at_298_K_kJ_mol": {"ωB97M-V": 40.5, "PW6B95-D3(BJ)": 39.5, "PBE0-D3(BJ)": 24.6, "r²SCAN-D4": 33.2, "range": "15.9 kJ/mol, 46% of their mean size", "signs": "agree"}, "entropy_at_298_K_J_mol_K": -152.3, "parting": ["W–C 2.25 Å, order 0.76; summed over that group's 5 donor atoms, 2.49", "H–P 3.74 Å, order 0.00"], "forming": ["W–P 2.52 Å, order 1.00", "H–C 1.10 Å, order 0.94"], "charge_on_the_first_reactants_atoms_e": 0.14}, {"what": "an intermediate that of the reacting bonds has only the old W–C and the new W–P", "enthalpy_over_the_free_reactants_at_298_K_kJ_mol": {"ωB97M-V": 149.2, "PW6B95-D3(BJ)": 141.6, "PBE0-D3(BJ)": 127.4, "r²SCAN-D4": 116.0, "range": "33.2 kJ/mol, 25% of their mean size", "signs": "agree"}, "entropy_at_298_K_J_mol_K": -140.2, "parting": ["W–C 2.31 Å, order 0.44; summed over that group's 5 donor atoms, 2.24", "H–P 2.41 Å, order 0.06"], "forming": ["W–P 2.47 Å, order 1.14", "H–C 2.47 Å, order 0.10"], "other_bonds_between_the_two": ["W–H 1.70 Å, order 0.87"], "charge_on_the_first_reactants_atoms_e": 0.24}]}], "rates": {"°C": [100, 200, 300, 400], "log10_rate_constant_cm3_per_molecule_and_s": {"ωB97M-V": [-40.8, -35.0, -31.2, -28.5], "PW6B95-D3(BJ)": [-40.9, -34.7, -31.0, -28.3], "PBE0-D3(BJ)": [-40.1, -33.3, -29.5, -27.0], "r²SCAN-D4": [-39.3, -32.7, -29.1, -26.7], "range": [1.6, 2.3, 2.1, 1.8]}, "ωB97M-V_log10_chance_per_collision": [-31.4, -25.6, -21.9, -19.2], "ωB97M-V_limited_at_300_°C_by": "a saddle", "ωB97M-V_tunnelling_factor_at_the_highest_saddle": [1.0, 1.0, 1.0, 1.0]}, "run_times": ["search over shapes, conformers and spins, with the learned potential OrbMol-v2, 4 runs (4 to 23 atoms): 14 to 240 s each on 4 vCPUs (AMD EPYC, Intel Xeon).", "ωB97X-D3(BJ) relaxations and vibrations, and single points in four functionals, in PySCF, 2 runs (16 to 23 atoms): 1,970 to 2,770 s each on 8 vCPUs (AMD EPYC, Intel Xeon).", "ωB97X-D3(BJ) relaxations and vibrations, and single points in four functionals, in PySCF, 2 runs (4 to 11 atoms): 21 to 154 s each on 4 vCPUs (AMD EPYC).", "search for a reaction's path, with the learned potential OrbMol-v2, 2 runs (27 atoms): 1,422 to 2,033 s each on 16 vCPUs (AMD EPYC, Intel Xeon).", "ωB97X-D3(BJ) saddle search and vibrations, and single points in four functionals, in PySCF, 2 runs (27 atoms): 2,428 to 8,921 s each on 8 vCPUs (AMD EPYC).", "ωB97X-D3(BJ) relaxation of a complex, its vibrations, and single points in four functionals, in PySCF, 2 runs (27 atoms): 2,842 to 3,560 s each on 8 vCPUs (AMD EPYC)."]}